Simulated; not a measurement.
{"reaction": "ScH2Cl + AlH3 → ScH3 + AlH2Cl", "what": "Exchange of ligands in the gas: Cl on Sc changes places with H on the Al of AlH3.", "about": "One reaction of two uncharged molecules in the gas. The first is a precursor for atomic layer or chemical vapour deposition, a fragment of one or the product of its earlier exchanges, and the other a co-reactant, etchant, by-product or radical that it may meet. Such reactions run where doses overlap, and are only analogues of those on a surface. The reaction was listed by rule, so the same pair may react faster in another way, and its molecules may never have been made. Each is taken as a monomer, though some, such as BH3 and many of Al's, dimerise. Formulas show which atoms are joined, and no multiple bonds.", "method": {"program": "PySCF 2.15.1, in Gaussian basis sets with density fitting. Elements beyond Kr have scalar-relativistic core potentials, and lighter ones no relativity.", "search": "The learned potential OrbMol-v2 searched each molecule's shapes, conformers and spins. It sought the path from random guesses with the bonds half made, and by drawing the free molecules together, and followed each saddle down on both sides. Isomers of one complex are taken to interconvert freely.", "structures": "The lowest few forms of each molecule and the lowest path's saddles were relaxed in ωB97X-D3(BJ), in def2-TZVP with def2-SVP on C and H. So were that path's intermediates, and the reactants' complex and the deepest one where the potential binds them by over 34 kJ/mol, in one whole spin. That functional also gave the harmonic vibrations (by finite differences), the dipoles, the Mayer bond orders and the Hirshfeld charges, whose free atoms are spherical, spin-restricted Hartree–Fock ones.", "energies": "Single points on those structures in def2-TZVPD, with no counterpoise correction. ωB97M-V is the main method, and each molecule has the spin that is lowest in it. Open shells are unrestricted, and so is a singlet saddle, pair's complex or molecule with a partly filled d shell, where ωB97X-D3(BJ) finds that lower. Those states were tested for stability only in that functional, from which the others start. The d⁰ molecules of Cr, Ru and Os were tested too, unless a doubt says otherwise, but are taken as open shells only where all four functionals prefer that by 8 kJ/mol or more, since exact exchange favours it. Other singlet molecules are restricted and untested. r²SCAN has no exact exchange, and usually puts barriers too low. Spin–orbit coupling is left out, but for the levels of free O, OH and halogen atoms, which are from separate first-order PBE0 runs in our DFT code.", "CCSD(T)": "On restricted Hartree–Fock orbitals with a frozen core, in def2-TZVPP, plus MP2's change on going to def2-QZVPP. It isn't extrapolated to a complete basis. Transition metals' outer s and p shells, and the d shells of Ga to Br and In to I, are correlated in these valence bases with no counterpoise correction, which overbinds their saddles and complexes (by up to 26 kJ/mol, or 39%, in a few tests in MP2).", "thermal_terms": "Ideal gases at 1 bar, of rigid rotors with unscaled harmonic vibrations, each in one conformer. The entropy of modes under about 100 cm⁻¹ is damped by Grimme's formula. All the methods share these terms.", "rates": "Transition-state theory from the free reactants over each saddle, with Eckart's tunnelling. That is in series with their meeting, as hard spheres 5 Å across, and with the products' parting, by detailed balance with such a meeting (or for a single product, with its falling apart at kT/h). They're forward rates, in the limit of high pressure, with any complex in a steady state. An error of 10 kJ/mol changes one eightfold at 300 °C. The shared entropies' error can be tenfold too, and isn't in the spread."}, "known_errors": ["Against measurements on small molecules, ωB97M-V missed three of our five marks. Its reaction enthalpies are off by 7 kJ/mol on average (8%) in 27 cases with no transition metal, which passed, and by 20 (24%) in 14 with one, which missed. Its 16 rates of abstraction are off threefold on average, which passed. Its 12 other rates are off twentyfold, and their changes between like cases by 106%, which missed. The worst are its only two of transition metals: Ti(NMe2)4 with NH3 is ten million times too slow, for no known reason, and Fe(CO)4 with H2, which changes spin, 20,000 times too fast. Its 20 activation energies are off by 7 kJ/mol (42%), which missed. In that order CCSD(T), which lacks that Ti case, is off by 6%, 16%, elevenfold, eightfold and 21%. Four more cases have no calculated rate. Nearly all the rates are of silanes and germanes, and none is of Mo, W, Ru, Rh or Ir, nor of an exchange between centres, a silylation, an addition to an oxo or a transfer of O.", "In 47 random cases with a rate, most of them small, a separate search from other random starts gave one over ten times higher in 1 (2%), by 300,000 times, and over ten times lower in 2.", "DFT refines only the potential's lowest saddle for a stage, unless that fails. "], "molecules": {"ScH2Cl": {"spin": "singlet", "reacting_bonds": ["Sc–Cl 2.29 Å, order 1.01"], "charges_e": ["Sc +0.72"], "dipole_D": 0.85, "symmetry_number": 2}, "AlH3": {"spin": "singlet", "reacting_bonds": ["Al–H 1.59 Å, order 0.95"], "charges_e": ["Al +0.49"], "dipole_D": 0.0, "symmetry_number": 6}, "ScH3": {"spin": "singlet", "reacting_bonds": ["Sc–H 1.82 Å, order 0.96"], "charges_e": ["Sc +0.73"], "dipole_D": 0.05, "symmetry_number": 6}, "AlH2Cl": {"spin": "singlet", "reacting_bonds": ["Al–Cl 2.10 Å, order 1.18"], "charges_e": ["Al +0.52"], "dipole_D": 1.3, "symmetry_number": 2}}, "reaction_enthalpy_at_298_K_kJ_mol": {"ωB97M-V": 64.7, "PW6B95-D3(BJ)": 70.1, "PBE0-D3(BJ)": 69.8, "r²SCAN-D4": 71.1, "CCSD(T)": 71.9, "range": "7.2 kJ/mol, 10% of their mean size", "signs": "agree"}, "of_which_zero_point_kJ_mol": -2.1, "reaction_entropy_at_298_K_J_mol_K": -1.2, "ωB97M-V_reaction_free_energy_at_1_bar_kJ_mol": {"100 °C": 65.2, "200 °C": 65.3, "300 °C": 65.3, "400 °C": 65.4}, "paths": [{"whole_spin": "singlet", "tries": 64, "path": "The lowest found. A lower one may exist.", "stages": [{"no_barrier": "On the potential the free reactants can fall together into the products' complex with no barrier. ωB97X-D3(BJ) single points at 24 places on that approach, from +0 to -176 kJ/mol over those molecules in their lowest spins, show none over 4 kJ/mol, though one between two of them wouldn't show, and that functional and basis tend to bind more than ωB97M-V does."}], "lowest_complexes_found": [{"what": "the reactants' complex", "enthalpy_over_the_free_reactants_at_298_K_kJ_mol": {"ωB97M-V": -178.3, "PW6B95-D3(BJ)": -190.3, "PBE0-D3(BJ)": -192.7, "r²SCAN-D4": -196.1, "range": "17.8 kJ/mol, 9% of their mean size", "signs": "agree"}, "entropy_at_298_K_J_mol_K": -138.7, "parting": ["Sc–Cl 2.27 Å, order 1.07", "Al–H 1.72 Å, order 0.50"], "forming": ["Sc–H 1.97 Å, order 0.45", "Al–Cl 4.51 Å, order 0.00"], "other_bonds_between_the_two": ["Sc–Al 2.84 Å, order 0.37", "H–Al 1.71 Å, order 0.50"], "charge_on_the_first_reactants_atoms_e": 0.05}]}], "rates": {"no_saddle": "The methods enter only by the reaction's free energy, so their agreement says nothing of the rate's error.", "°C": [100, 200, 300, 400], "log10_rate_constant_cm3_per_molecule_and_s": {"ωB97M-V": [-18.5, -16.5, -15.2, -14.3], "PW6B95-D3(BJ)": [-19.3, -17.1, -15.7, -14.7], "PBE0-D3(BJ)": [-19.2, -17.1, -15.7, -14.7], "r²SCAN-D4": [-19.4, -17.2, -15.8, -14.8], "CCSD(T)": [-19.5, -17.3, -15.9, -14.9], "range": [1.0, 0.8, 0.7, 0.6]}, "ωB97M-V_log10_chance_per_collision": [-9.2, -7.3, -6.0, -5.1], "ωB97M-V_limited_at_300_°C_by": "the products' parting, so this is only a ceiling, and the need to line up can make the real rate far lower"}, "doubts": ["Some of these results are doubtful; see the notes after them."], "notes_on_the_results": {"doubts": ["At 100 °C and 1 bar a complex's free energy in ωB97M-V is 126 kJ/mol under both the free reactants' and the products'. So once collisions have cooled it the pair can be held there, and the products may come far more slowly than this rate, which counts only free reactants."]}, "run_times": ["search over shapes, conformers and spins, with the learned potential OrbMol-v2, 4 runs (4 atoms): 13 to 17 s each on 4 vCPUs (AMD EPYC, Intel Xeon).", "ωB97X-D3(BJ) relaxations and vibrations, and single points in four functionals, in PySCF, 4 runs (4 atoms): 15 to 90 s each on 4 vCPUs (AMD EPYC).", "search for a reaction's path, with the learned potential OrbMol-v2 (8 atoms): 110 s on 16 vCPUs (AMD EPYC).", "ωB97X-D3(BJ) single points along a path, in PySCF (8 atoms): 131 s on 4 vCPUs (Intel Xeon).", "ωB97X-D3(BJ) relaxation of a complex, its vibrations, and single points in four functionals, in PySCF (8 atoms): 231 s on 4 vCPUs (Intel Xeon).", "CCSD(T) in a triple-zeta basis, and MP2 in that and a quadruple-zeta one, in PySCF, 4 runs (4 atoms): 7 to 147 s each on 4 vCPUs (AMD EPYC)."]}